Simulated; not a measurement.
{"property": "ideal tensile strength", "host": "ZrC", "host_structure": "rock-salt", "load": "tension along [1 1 0]", "series": ["Ideal strengths of rock-salt ZrC", "The ideal strength of rock-salt crystals in tension along [1 1 0]"], "definition": "The crystal is stretched along [1 1 0], which is z, with its atoms and the other five stresses relaxed. The x axis is along [0 0 1]. The ideal strength is the first peak of the true stress against the engineering strain, along a path that keeps the cell's periodicity and the symmetry that the load leaves. It is an upper bound for a crystal with no defects, and real ones usually fail far below it.", "method": "r²SCAN, PBEsol and RPBE each relaxed the crystal and followed its own path, in VASP 6.6.1 (a patched build), in a cell of 2 atoms with 5,832 k-points and Methfessel–Paxton smearing of 0.2 eV. All values are from plane waves to 600 eV and the PAW datasets Zr_sv_GW and C_GW_new. Stresses were corrected for the basis's Pulay stress. An optimiser of ours relaxed whatever the load's symmetry leaves free, until what was left should change the stress by about 1% or 0.02 GPa, though a point, even the peak, can be some 6% high where the crystal is about to give way. The highest point was then nudged, within that symmetry, and relaxed again more tightly. A fall of under 2% or 0.12 GPa isn't counted as a peak. The peak is the highest calculated point, so its strain can be off by half a step, and its stress can be about 2% low. The runs had no spin, and at the highest stress a start from parallel moments found no lower state. r²SCAN's path was tested near its highest stress, and further back if it was unstable there. The test took the phonons by finite displacements (Phonopy), at the 16 wavevectors of a supercell of 32 atoms with 216 k-points, and long waves in every direction from the elastic constants under that stress. It misses instabilities at other wavevectors, and any that has healed by that strain. Wavevectors are in the conventional cell's reciprocal vectors. A long wave's stiffness isn't given where a phonon at Γ is imaginary. There is no spin–orbit coupling, zero-point motion or temperature.", "known_errors": "On the cases calculated so far, the main method missed its check against published measurements, most of them taken from abstracts or at second hand: the limit in tension should be at least the strength of the best whiskers, nanowires and sheets, and was 2.4 times that at the median of 31 axes. But it was over 10% below in 5, mostly fcc metals along [1 1 0], whose measurements are themselves doubtful. Over all, the order was right in 84% of the pairs whose measurements differ by over 30%. In a sample of cases, a finer k-mesh with less smearing moved most peaks by under 1%, but several metals' by up to 7%. Where a curve pauses, the mesh can also decide whether that pause counts as the first peak, and so change the value severalfold. Single points in a second code, our DFT code, on the same structures gave most peak stresses within 2%, and all over 1 GPa within 6%. A metal's first slope is less certain than its peak. ", "peak_stress_GPa": {"r2SCAN": 54.2, "PBEsol": 54.4, "RPBE": 48.4}, "agreement": "The methods span 6 GPa, or 11% of their mean size.", "strain_at_the_peak_percent": {"r2SCAN": 30.0, "PBEsol": 30.0, "RPBE": 30.0}, "how_the_path_ends": {"r2SCAN, PBEsol and RPBE": "The stress passes through a smooth peak."}, "earlier_instability": "In r²SCAN the path becomes unstable at about 14.6% strain and 41.9 GPa, which is 77% of its highest stress, by a soft phonon at q = (1, 0, 0). Beyond that the crystal would leave this path. It may fail there, or turn into a less symmetric form that carries more, which wasn't followed.", "peak_stress_over_modulus_under_this_load_r2SCAN": 0.134, "unstrained_crystal": {"space_group": "Fm-3m (225)", "conventional_cell_to_which_the_indices_refer": {"r2SCAN": {"a_ang": 4.712}, "PBEsol": {"a_ang": 4.671}, "RPBE": {"a_ang": 4.734}}, "modulus_under_this_load_from_the_elastic_constants_r2SCAN_GPa": 405, "the_same_from_a_parabola_through_the_path's_first_three_points_r2SCAN_GPa": 403, "structure_r2SCAN": {"cell_ang": [[2.356, -1.666, 1.666], [2.356, 1.666, 1.666], [0.0, 0.0, 3.332]], "atoms_ang": ["Zr 0.000 0.000 0.000", "C 2.356 0.000 3.332"]}}, "path_r2SCAN": {"columns": ["strain_percent", "stress_GPa", "energy_meV_per_atom", "volume_change_percent", "strain_along_x_percent", "strain_along_y_percent", "the_Zr–C_bond_that_stretches_most_ang"], "rows": ["0.0 | 0.02 | 0.0 | 0.0 | 0.0 | 0.0 | 2.356", "1.0 | 3.99 | 1.6 | 0.6 | -0.2 | -0.2 | 2.365", "2.5 | 9.71 | 10.0 | 1.5 | -0.5 | -0.5 | 2.379", "5.0 | 18.4 | 38.4 | 3.0 | -0.9 | -1.0 | 2.405", "7.5 | 26.0 | 82.7 | 4.6 | -1.4 | -1.3 | 2.431", "10.0 | 32.5 | 140.6 | 6.1 | -1.9 | -1.6 | 2.458", "12.5 | 38.1 | 210.0 | 7.8 | -2.4 | -1.8 | 2.487", "15.0 | 42.7 | 288.8 | 9.4 | -2.9 | -2.0 | 2.517", "17.5 | 46.4 | 375.1 | 11.1 | -3.3 | -2.1 | 2.547", "20.0 | 49.3 | 467.2 | 12.8 | -3.8 | -2.3 | 2.578", "22.5 | 51.5 | 563.7 | 14.5 | -4.2 | -2.4 | 2.609", "25.0 | 53.0 | 663.2 | 16.2 | -4.6 | -2.5 | 2.641", "27.5 | 53.9 | 764.4 | 18.0 | -4.9 | -2.7 | 2.672", "30.0 | 54.2 | 866.0 | 19.5 | -5.3 | -3.0 | 2.702", "32.5 | 54.0 | 967.2 | 21.1 | -5.5 | -3.3 | 2.732", "35.0 | 53.2 | 1066.7 | 22.3 | -5.8 | -3.8 | 2.762", "37.5 | 51.8 | 1163.2 | 23.3 | -5.9 | -4.7 | 2.787"]}, "tests_of_stability_r2SCAN": {"columns": ["strain_percent", "lowest_phonon", "stiffness_of_the_softest_long_wave_GPa"], "rows": ["15.0 | 1.06i THz at q = (1, 0, 0) | 35.9", "17.5 | 3.79i THz at Γ | –", "20.0 | 6.40i THz at Γ | –", "22.5 | 7.88i THz at Γ | –", "25.0 | 8.99i THz at Γ | –"]}, "path_PBEsol_strain_percent_and_stress_GPa": "0.0 0.01; 1.0 3.89; 2.5 9.5; 5.0 18.1; 7.5 25.7; 10.0 32.3; 12.5 37.9; 15.0 42.6; 17.5 46.5; 20.0 49.5; 22.5 51.8; 25.0 53.3; 27.5 54.2; 30.0 54.4; 32.5 53.8; 35.0 49.4", "path_RPBE_strain_percent_and_stress_GPa": "0.0 0.0; 1.0 3.63; 2.5 8.84; 5.0 16.8; 7.5 23.7; 10.0 29.6; 12.5 34.6; 15.0 38.7; 17.5 42.0; 20.0 44.6; 22.5 46.5; 25.0 47.7; 27.5 48.3; 30.0 48.4; 32.5 48.1; 35.0 47.3", "at_the_highest_stress_r2SCAN": {"space_group": "Immm (71)", "stresses_xx_yy_zz_yz_xz_xy_GPa_tension_positive": [-0.03, 0.02, 54.2, 0.0, 0.0, 0.0], "bonds_in_the_cell_with_their_lengths_unstrained_and_here_ang": ["4 Zr–C: 2.36 to 2.70", "2 Zr–C: 2.36 to 2.23"], "structure": {"cell_ang": [[2.231, -1.616, 2.166], [2.231, 1.616, 2.166], [0.0, 0.0, 4.332]], "atoms_ang": ["Zr 0.000 0.000 0.000", "C 2.231 0.000 4.332"]}}, "run_times": ["r²SCAN relaxation of the crystal, in VASP (2 atoms): 137 s on 16 vCPUs (AMD EPYC).", "r²SCAN relaxations along the path, in VASP (2 atoms): 1,155 s on 16 vCPUs (AMD EPYC).", "r²SCAN single point at the peak, and a trial of moments, in VASP (2 atoms): 259 s on 16 vCPUs (Intel Xeon).", "r²SCAN phonons and stiffness of the unstrained crystal, in VASP (32 atoms): 1,185 s on 32 vCPUs (Intel Xeon).", "r²SCAN phonons and stiffness of the strained crystal, in VASP, 5 runs (32 atoms): 1,805 to 5,787 s each on 32 vCPUs (AMD EPYC, Intel Xeon).", "PBEsol relaxation of the crystal, in VASP (2 atoms): 30 s on 16 vCPUs (Intel Xeon).", "PBEsol relaxations along the path, in VASP (2 atoms): 665 s on 16 vCPUs (Intel Xeon).", "RPBE relaxation of the crystal, in VASP (2 atoms): 32 s on 16 vCPUs (AMD EPYC).", "RPBE relaxations along the path, in VASP (2 atoms): 616 s on 16 vCPUs (AMD EPYC)."]}